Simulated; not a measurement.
{"series": "Reactions with N2H4 in the gas: protolysis, by its H–NH2NH, at a precursor's dmap", "what_changes": "the precursor, which may be a fragment of one or the product of its earlier exchanges, and may never have been made", "about": "These values are gathered from the members' own records, and the series may have further members that aren't given here. A pair of members is compared in the methods that have both. The methods disagree on it if two put it in opposite orders, each by more than any stated margin, and it's otherwise too close to tell if one is within that margin. Signs are counted likewise. A percentage is null where the mean size is within the margin. Agreement between methods doesn't show that they're right.", "quantities": [{"quantity": "the reaction's enthalpy at 298 K, in kJ/mol", "methods_and_checks": ["Single points in def2-TZVPD in PySCF, on ωB97X-D3(BJ) structures (or in a few cases ωB97X-V's) that the learned potential OrbMol-v2 proposed, with harmonic thermal terms. Each is one reaction of free molecules in the gas, which was listed by rule, and the pair may react faster in another way. Against measurements on small molecules, ωB97M-V missed three of our five marks. Its reaction enthalpies are off by 7 kJ/mol on average (8%) in 27 cases with no transition metal, which passed, and by 20 (24%) in 14 with one, which missed. Its 16 rates of abstraction are off threefold on average, which passed. Its 12 other rates are off twentyfold, and their changes between like cases by 106%, which missed. The worst are its only two of transition metals: Ti(NMe2)4 with NH3 is ten million times too slow, for no known reason, and Fe(CO)4 with H2, which changes spin, 20,000 times too fast. Its 20 activation energies are off by 7 kJ/mol (42%), which missed. In that order CCSD(T), which lacks that Ti case, is off by 6%, 16%, elevenfold, eightfold and 21%. Four more cases have no calculated rate. Nearly all the rates are of silanes and germanes, and none is of Mo, W, Ru, Rh or Ir, nor of an exchange between centres, a silylation, an addition to an oxo or a transfer of O."], "members": [{"member": "Cu(dmap)2 + N2H4 → Cu(NH2NH)(dmap) + Hdmap (dmap is 1-dimethylamino-2-propoxide, C5H12NO)", "ωB97M-V": 97.0, "PW6B95-D3(BJ)": 92.1, "PBE0-D3(BJ)": 90.7, "r²SCAN-D4": 89.1}, {"member": "Ni(dmap)2 + N2H4 → Ni(NH2NH)(dmap) + Hdmap (dmap is 1-dimethylamino-2-propoxide, C5H12NO)", "note": "Its own record has doubts.", "ωB97M-V": 84.6, "PW6B95-D3(BJ)": 79.7, "PBE0-D3(BJ)": 75.7, "r²SCAN-D4": 71.3}], "agreement": {"margin": 4.0, "all methods": {"on_each_member's_sign": {"agree": 2, "disagree": 0}, "on_each_pair's_order": {"agree": 1, "disagree": 0}}, "PW6B95-D3(BJ) against ωB97M-V": {"on_each_member's_sign": {"agree": 2, "disagree": 0}, "on_each_pair's_order": {"agree": 1, "disagree": 0}, "mean_difference": -4.9, "mean_absolute_difference_as_percent_of_the_mean_size": 5.4, "mean_absolute_difference_in_changes_between_members_as_percent_of_their_mean_size": 0.0}, "PBE0-D3(BJ) against ωB97M-V": {"on_each_member's_sign": {"agree": 2, "disagree": 0}, "on_each_pair's_order": {"agree": 1, "disagree": 0}, "mean_difference": -7.6, "mean_absolute_difference_as_percent_of_the_mean_size": 8.4, "mean_absolute_difference_in_changes_between_members_as_percent_of_their_mean_size": 21.0}, "r²SCAN-D4 against ωB97M-V": {"on_each_member's_sign": {"agree": 2, "disagree": 0}, "on_each_pair's_order": {"agree": 1, "disagree": 0}, "mean_difference": -10.6, "mean_absolute_difference_as_percent_of_the_mean_size": 11.7, "mean_absolute_difference_in_changes_between_members_as_percent_of_their_mean_size": 43.5}}}, {"quantity": "the enthalpy of the fastest path's highest saddle over the free reactants at 298 K, in kJ/mol", "methods_and_checks": ["Single points in def2-TZVPD in PySCF, on ωB97X-D3(BJ) structures (or in a few cases ωB97X-V's) that the learned potential OrbMol-v2 proposed, with harmonic thermal terms. Each is one reaction of free molecules in the gas, which was listed by rule, and the pair may react faster in another way. Against measurements on small molecules, ωB97M-V missed three of our five marks. Its reaction enthalpies are off by 7 kJ/mol on average (8%) in 27 cases with no transition metal, which passed, and by 20 (24%) in 14 with one, which missed. Its 16 rates of abstraction are off threefold on average, which passed. Its 12 other rates are off twentyfold, and their changes between like cases by 106%, which missed. The worst are its only two of transition metals: Ti(NMe2)4 with NH3 is ten million times too slow, for no known reason, and Fe(CO)4 with H2, which changes spin, 20,000 times too fast. Its 20 activation energies are off by 7 kJ/mol (42%), which missed. In that order CCSD(T), which lacks that Ti case, is off by 6%, 16%, elevenfold, eightfold and 21%. Four more cases have no calculated rate. Nearly all the rates are of silanes and germanes, and none is of Mo, W, Ru, Rh or Ir, nor of an exchange between centres, a silylation, an addition to an oxo or a transfer of O."], "members": [{"member": "Cu(dmap)2 + N2H4 → Cu(NH2NH)(dmap) + Hdmap (dmap is 1-dimethylamino-2-propoxide, C5H12NO)", "ωB97M-V": 26.9, "PW6B95-D3(BJ)": 31.0, "PBE0-D3(BJ)": 21.0, "r²SCAN-D4": 20.1}, {"member": "Ni(dmap)2 + N2H4 → Ni(NH2NH)(dmap) + Hdmap (dmap is 1-dimethylamino-2-propoxide, C5H12NO)", "note": "Its own record has doubts.", "ωB97M-V": 60.7, "PW6B95-D3(BJ)": 62.2, "PBE0-D3(BJ)": 53.6, "r²SCAN-D4": 54.7}], "agreement": {"margin": 4.0, "all methods": {"on_each_member's_sign": {"agree": 2, "disagree": 0}, "on_each_pair's_order": {"agree": 1, "disagree": 0}}, "PW6B95-D3(BJ) against ωB97M-V": {"on_each_member's_sign": {"agree": 2, "disagree": 0}, "on_each_pair's_order": {"agree": 1, "disagree": 0}, "mean_difference": 2.8, "mean_absolute_difference_as_percent_of_the_mean_size": 6.4, "mean_absolute_difference_in_changes_between_members_as_percent_of_their_mean_size": 7.7}, "PBE0-D3(BJ) against ωB97M-V": {"on_each_member's_sign": {"agree": 2, "disagree": 0}, "on_each_pair's_order": {"agree": 1, "disagree": 0}, "mean_difference": -6.5, "mean_absolute_difference_as_percent_of_the_mean_size": 14.8, "mean_absolute_difference_in_changes_between_members_as_percent_of_their_mean_size": 3.6}, "r²SCAN-D4 against ωB97M-V": {"on_each_member's_sign": {"agree": 2, "disagree": 0}, "on_each_pair's_order": {"agree": 1, "disagree": 0}, "mean_difference": -6.4, "mean_absolute_difference_as_percent_of_the_mean_size": 14.6, "mean_absolute_difference_in_changes_between_members_as_percent_of_their_mean_size": 2.4}}}]}